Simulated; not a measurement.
{"formula": "Li5SiN3", "space_group": "C2/c", "property": "band gap", "method": {"name": "HSE06, without phonons or spin–orbit coupling, but for the values that name the coupling", "program": "dft", "known_error": "In our tests on 150 semiconductors to which it gave 1 to 4 eV, HSE06 missed the measured gap by 0.3 eV on average, and was up to about 1 eV too narrow in ionic ones."}, "notes": ["HSE06's band edges were sought on its k-mesh, at points where the ground state's bands lie at or near their edges, and where its own levels pointed to a narrower gap. So a place that symmetry doesn't fix is usually taken from those bands, and is only rough.", "Coordinates of k are in the reciprocal axes of the conventional cell."], "structure": {"cell": {"a": 10.752, "b": 4.692, "c": 6.31, "beta": 106.41}, "sites": [["Li", "4e", 0, 0.2875, 0.25], ["Li", "8f", 0.1579, 0.2552, 0.5499], ["Li", "8f", 0.1788, 0.2639, 0.1084], ["Si", "4e", 0, 0.7719, 0.25], ["N", "4a", 0, 0, 0], ["N", "8f", 0.1406, 0.4313, 0.8138]], "relaxed_in": "r²SCAN", "starting_structure": "a guess, made by putting other elements into a known structure and scaling its cell"}, "values": {"band_gap_eV": 3.64, "gap_type": "indirect", "valence_top_at": "near k = (0, 0.6, 0)", "conduction_bottom_at": "Γ", "least_direct_gap_eV": 3.74, "least_direct_gap_at": "Γ", "band_gap_with_spin_orbit_eV": 3.63}, "ground_state": {"method": "r²SCAN", "program": "dft", "energy_above_hull_meV_per_atom": 102, "band_gap_eV": 2.92, "magnetic_order": "none"}, "notes_on_the_results": {"notes": ["The gap with spin–orbit coupling is HSE06's, less the 0.01 eV that the coupling takes from the gap in r²SCAN on this structure.", "The remaining notes are on the crystal's structure and ground state.", "The crystal lies 102 meV per atom above another structure of this formula, one from our own calculations in space group C2/m."]}, "run_times": {"this_property": ["HSE06 single point with band energies (18 atoms, 75 k-points, bands at 4 k-points): 21 s on 16 vCPUs (Intel Xeon).", "r²SCAN+SOC single point with band energies (18 atoms, 72 k-points, with a search for the band edges over many further k-points): 16 s on 16 vCPUs (Intel Xeon).", "Together these used 9.9 vCPU-minutes.", "Of these, the runs added for a study of the band edges with spin–orbit coupling (methods run: r²SCAN+SOC) used 4.3 vCPU-minutes.", "A calculation may also rest on runs that weren't added for it."]}}